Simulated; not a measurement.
{"formula": "WTc2Se4", "space_group": "P1", "property": "orbital make-up of the electronic states", "method": {"name": "r²SCAN, with Löwdin's projections of the states", "program": "our DFT code", "known_error": "In our tests on 61 crystals, our DFT code and VASP agreed within 0.05 eV on a centre and 1 point on a share nine times in ten, but another choice of orbitals often changes a share by 10 to 60% of itself, and typically moves a centre by 0.1 eV, or by 0.3 for an early metal's d and 0.7 for a metal's p."}, "notes": ["Our DFT code projects the states on free atoms' orbitals, made orthogonal by Löwdin's method, and our own script averages over energy, so counts and shares are approximate.", "A shell's centre is the mean energy of the middle 80% of its filled states, over all its element's atoms, and its marks are the means around their 10% and 90% points. Its count includes its share of the bonds, so a formally empty shell has one too.", "Energies are from the valence-band top, and states are counted down to −12 eV, or −17 for W 5d and Se 4p. A shell may have gaps between its marks, so its centre is a mean and needn't be a level. Weight in a distant band can pull a mark far out, and the centre too.", "The shares of the highest filled and the lowest empty state are means over any states that are degenerate with them. Those within 0.3 eV can differ, since a flatter band nearby can outweigh that state.", "The rest of the states lies in shells that aren't named, such as most elements' outer s, or in no orbital, as between the atoms. Most metals' empty p shells aren't projected on, so their neighbours' counts and shares take in part of that weight.", "These states are calculated without spin–orbit coupling, which would split Se 4p and W 5d."], "structure": {"cell": {"a": 6.741, "b": 6.709, "c": 6.707, "alpha": 93.54, "beta": 93.1, "gamma": 93.8}, "sites": [["W", "1a", 0, 0, 0], ["W", "1a", 0.1371, 0.1741, 0.695], ["Tc", "1a", 0.0396, 0.3481, 0.2162], ["Tc", "1a", 0.1762, 0.5221, 0.9084], ["Tc", "1a", 0.3497, 0.2138, 0.0433], ["Tc", "1a", 0.8288, 0.3098, 0.8674], ["Se", "1a", 0.2097, 0.0366, 0.3292], ["Se", "1a", 0.3202, 0.8847, 0.8299], ["Se", "1a", 0.3685, 0.5428, 0.2367], ["Se", "1a", 0.4661, 0.3859, 0.731], ["Se", "1a", 0.7109, 0.1382, 0.1799], ["Se", "1a", 0.801, 0.9774, 0.6675], ["Se", "1a", 0.8639, 0.6325, 0.0785], ["Se", "1a", 0.9644, 0.493, 0.5809]], "relaxed_in": "r²SCAN", "starting_structure": "a guess, made by putting other elements into another crystal's structure, and relaxing or resizing it with learned potentials"}, "values": {"filled_shells": {"W 5d": {"electrons_per_atom": 4.9, "centre_eV": -2.9, "lower_mark_eV": -6.9, "upper_mark_eV": -0.6}, "Tc 4d": {"electrons_per_atom": 5.9, "centre_eV": -2.81, "lower_mark_eV": -5.4, "upper_mark_eV": -0.8}, "Se 4p": {"electrons_per_atom": 4.3, "centre_eV": -3.32, "lower_mark_eV": -5.6, "upper_mark_eV": -1.0}}, "shares_within_0.3_eV_of_the_valence_band_top_percent": {"Se 4p": 35, "Tc 4d": 33, "W 5d": 29, "the rest": 3}, "shares_within_0.3_eV_of_the_conduction_band_bottom_percent": {"Tc 4d": 68, "Se 4p": 18, "W 5d": 9, "the rest": 6}, "shares_of_the_highest_filled_state_percent": {"Se 4p": 44, "Tc 4d": 29, "W 5d": 24, "the rest": 3}, "shares_of_the_lowest_empty_state_percent": {"Tc 4d": 70, "Se 4p": 21, "W 5d": 3, "the rest": 6}}, "ground_state": {"method": "r²SCAN", "program": "our DFT code", "energy_above_hull_meV_per_atom": 0, "magnetic_order": "none"}, "notes_on_the_results": {"notes": ["The remaining notes are on the crystal's structure and ground state.", "At its size, the gap in r²SCAN is typically 20 to 40% too narrow, by our tests, and can be under half the real one."]}, "run_times": {"this_property": ["Our DFT code, r²SCAN single point with density of states (14 atoms, 5×5×5 k-mesh, 9×9×9 k-mesh for the density of states): 6.2 min on 16 vCPUs (Intel Xeon)."]}}